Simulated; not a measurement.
{"formula": "Sc6In2BO", "space_group": "Fm-3m", "property": "orbital make-up of the electronic states", "method": {"name": "r²SCAN, with Löwdin's projections of the states", "program": "our DFT code", "known_error": "In our tests on 61 crystals, our DFT code and VASP agreed within 0.05 eV on a centre and 1 point on a share nine times in ten, but another choice of orbitals often changes a share by 10 to 60% of itself, and typically moves a centre by 0.1 eV, or by 0.3 for an early metal's d and 0.7 for a metal's p."}, "notes": ["Our DFT code projects the states on free atoms' orbitals, made orthogonal by Löwdin's method, and our own script averages over energy, so counts and shares are approximate.", "A shell's centre is the mean energy of the middle 80% of its filled states, over all its element's atoms, and its marks are the means around their 10% and 90% points. Its count includes its share of the bonds, so a formally empty shell has one too.", "What a shell has below the lowest energy that is counted, as in the 2s bands of N, O and F, is left out, so its count can be short.", "Energies are from the Fermi level, and states are counted down to −12 eV, or −17 for In 5s. A shell may have gaps between its marks, so its centre is a mean and needn't be a level. Weight in a distant band can pull a mark far out, and the centre too.", "Densities of states are of both spins, and are converged to about 5%, except beside narrow peaks and in dips. Those at the Fermi level are averaged over about 0.1 eV, so beside a steep edge they take in its tail.", "The rest of the states lies in shells that aren't named, such as most elements' outer s, or in no orbital, as between the atoms. Most metals' empty p shells aren't projected on, so their neighbours' counts and shares take in part of that weight.", "The d shell of Sc is wide enough to take in part of the neighbours' states, so its weight in the filled states and at the Fermi level can be too high.", "These states are calculated without spin–orbit coupling, which would split In 5p."], "values": {"filled_shells": {"Sc 3d": {"electrons_per_atom": 1.8, "centre_eV": -1.92, "lower_mark_eV": -6.0, "upper_mark_eV": -0.6}, "In 5s": {"electrons_per_atom": 1.2, "centre_eV": -5.93, "lower_mark_eV": -7.1, "upper_mark_eV": -4.5}, "In 5p": {"electrons_per_atom": 2.9, "centre_eV": -1.9, "lower_mark_eV": -3.6, "upper_mark_eV": -1.0}, "B 2p": {"electrons_per_atom": 2.8, "centre_eV": -1.87, "lower_mark_eV": -3.1, "upper_mark_eV": -1.1}, "O 2p": {"electrons_per_atom": 5.0, "centre_eV": -6.56, "lower_mark_eV": -7.1, "upper_mark_eV": -5.4}}, "states_at_the_fermi_level_per_eV_per_atom": 0.4, "mean_states_per_eV_per_atom_in_ranges_from_the_fermi_level": {"−1.5 to 0 eV": 0.69, "−0.3 to 0 eV": 0.28, "0 to 0.3 eV": 0.48, "0 to 1.5 eV": 0.9}, "shares_at_the_fermi_level_percent": {"Sc 3d": 95, "B 2p": 1, "In 5p": 1, "the rest": 4}, "states_at_the_fermi_level_per_eV_per_atom_of_its_element": {"Sc 3d": 0.63, "In 5s": 0.001, "In 5p": 0.012, "B 2p": 0.029, "O 2p": 0.014}}, "structure": {"cell": {"a": 9.097}, "sites": [["Sc", "24e", 0.2514, 0, 0], ["In", "8c", 0.25, 0.25, 0.25], ["B", "4a", 0, 0, 0], ["O", "4b", 0.5, 0.5, 0.5]], "relaxed_in": "r²SCAN", "starting_structure": "a guess, made by putting other elements into another crystal's structure, and relaxing or resizing it with learned potentials"}, "ground_state": {"method": "r²SCAN", "program": "our DFT code", "energy_above_hull_meV_per_atom": 0, "magnetic_order": "none"}, "notes_on_the_results": {"notes": ["Within 1.5 eV of the Fermi level the density of states, per eV and atom and averaged over about 0.1 eV, is highest (1.92) at −1.10 eV. It stays above half of that from −1.53 to −0.93 eV, which reaches beyond those 1.5 eV. Within 1.5 eV of the Fermi level it is lowest (0.047) at −0.50 eV."]}, "run_times": {"this_property": ["Our DFT code, r²SCAN single point with density of states (10 atoms, 7×7×7 k-mesh, 13×13×13 k-mesh for the density of states): 24 s on 4 vCPUs (AMD EPYC)."]}}